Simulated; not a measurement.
{"series": "Adsorption of SiMe3Cl on the H-ended close-packed faces of group IV", "what_changes": "the crystal", "about": "These values are gathered from the members' own records, and the series may have further members that aren't given here. A pair of members is compared in the methods that have both. The methods disagree on it if two put it in opposite orders, each by more than any stated margin, and it's otherwise too close to tell if one is within that margin. Signs are counted likewise. A percentage is null where the mean size is within the margin. Agreement between methods doesn't show that they're right.", "quantities": [{"quantity": "adsorption energy, in eV", "methods_and_checks": ["Plane-wave PAW DFT, with one adsorbate in a periodic slab's cell. A learned potential proposed the poses, r²SCAN+rVV10 relaxed the best, and the other functionals took its lowest structure, which they relaxed again on metals and left as it was elsewhere, so another form may be lower in them. Each value is for the lowest structure found in which the adsorbate stays whole, counted from the clean slab and the free adsorbate, and is negative for binding. A member that reacted in every start, or in effect in its lowest structure, is missing. Reactions weren't searched for and no barrier was calculated, so a member with no remark on a lower product may be only metastable too. Members can also differ in their cell, as each one's coverage shows, and unlike surfaces in their slab's thickness and in how fully they're ended."], "members": [{"member": "diamond(111), with one H on each top C atom", "note": "1.1 per nm²; no bond to the surface; its class is unchecked against measurements", "r²SCAN+rVV10": -0.34, "rev-vdW-DF2": -0.31, "RPBE-D3": -0.34, "HSE06-D3": -0.39, "ωB97M-V": -0.41}, {"member": "4H-SiC(000-1), with one H on each top C atom", "note": "1.0 per nm²; no bond to the surface; its class is unchecked against measurements", "r²SCAN+rVV10": -0.35, "rev-vdW-DF2": -0.34, "RPBE-D3": -0.42, "HSE06-D3": -0.5, "ωB97M-V": -0.44}, {"member": "4H-SiC(0001), with one H on each top Si atom", "note": "1.0 per nm²; no bond to the surface; its class is unchecked against measurements", "r²SCAN+rVV10": -0.28, "rev-vdW-DF2": -0.28, "RPBE-D3": -0.32, "HSE06-D3": -0.41, "ωB97M-V": -0.36}, {"member": "Si(111), with one H on each top Si atom", "note": "0.9 per nm²; no bond to the surface; its class is unchecked against measurements", "r²SCAN+rVV10": -0.27, "rev-vdW-DF2": -0.29, "RPBE-D3": -0.3, "HSE06-D3": -0.4, "ωB97M-V": -0.35}, {"member": "Ge(111), with one H on each top Ge atom", "note": "0.8 per nm²; no bond to the surface; its class is unchecked against measurements", "r²SCAN+rVV10": -0.28, "rev-vdW-DF2": -0.27, "RPBE-D3": -0.3, "HSE06-D3": -0.41, "ωB97M-V": -0.35}], "agreement": {"margin": 0.05, "all methods": {"on_each_member's_sign": {"agree": 5, "disagree": 0}, "on_each_pair's_order": {"agree": 2, "disagree": 0, "too_close_to_tell": 8}}, "rev-vdW-DF2 against r²SCAN+rVV10": {"on_each_member's_sign": {"agree": 5, "disagree": 0}, "on_each_pair's_order": {"agree": 2, "disagree": 0, "too_close_to_tell": 8}, "mean_difference": 0.006, "mean_absolute_difference_as_percent_of_the_mean_size": 4.6, "mean_absolute_difference_in_changes_between_members_as_percent_of_their_mean_size": null}, "RPBE-D3 against r²SCAN+rVV10": {"on_each_member's_sign": {"agree": 5, "disagree": 0}, "on_each_pair's_order": {"agree": 3, "disagree": 0, "too_close_to_tell": 7}, "mean_difference": -0.032, "mean_absolute_difference_as_percent_of_the_mean_size": 10.5, "mean_absolute_difference_in_changes_between_members_as_percent_of_their_mean_size": null}, "HSE06-D3 against r²SCAN+rVV10": {"on_each_member's_sign": {"agree": 5, "disagree": 0}, "on_each_pair's_order": {"agree": 3, "disagree": 0, "too_close_to_tell": 7}, "mean_difference": -0.118, "mean_absolute_difference_as_percent_of_the_mean_size": 38.8, "mean_absolute_difference_in_changes_between_members_as_percent_of_their_mean_size": null}, "ωB97M-V against r²SCAN+rVV10": {"on_each_member's_sign": {"agree": 5, "disagree": 0}, "on_each_pair's_order": {"agree": 5, "disagree": 0, "too_close_to_tell": 5}, "mean_difference": -0.078, "mean_absolute_difference_as_percent_of_the_mean_size": 25.7, "mean_absolute_difference_in_changes_between_members_as_percent_of_their_mean_size": null}}}]}